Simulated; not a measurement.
{"material": "Cmcm TiSi₂(001) on F-43m InSb(110)", "family": "metals on semiconductors and insulators", "design": {"substrate": "InSb", "film": "TiSi2 Cmcm", "fit": 1}, "method": "One abrupt interface between two stoichiometric slabs in vacuum, at 0 K, with the film strained to the substrate. Indices are on the axes of each space group's standard setting. Each crystal was relaxed beforehand in r²SCAN+rVV10 in VASP. The learned potential PET-MAD ranked its faces and endings, and with D3 chose the arrangement, and but for magnetic metals and some other magnets set the film's thinning and inner displacements and each slab's far face, which DFT holds as they are. r²SCAN+rVV10 in our DFT code (PAW, 480 eV, dipole correction) relaxed up to 6 Å on each side of the interface, and the same atoms of each slab alone, for up to three pairs of endings. The values are those of the pair with the highest work of separation less the cost of its two cuts, which is the potential's less what the bare slabs gain in DFT. Band edges are those of the unstrained bulk crystals in HSE06, plus any spin–orbit shift from r²SCAN in VASP, lined up by the atoms' potentials in each slab's middle, and followed to the interface along any field there.", "check_against_measurements": {"summary": "The barriers were compared with published measurements on 249 pairs, whatever face was measured and with a pair's two barriers related by its measured gap, and were 0.45 eV off for electrons and 0.53 for holes (root mean square), with the largest misses on wide gaps. Their differences between two substrates under one metal beat predicting none, though for electrons only narrowly without the gaps of over 5 eV, but those between two metals on one substrate didn't: they were 0.44 eV off against 0.38, though 70% of those measured at 0.2 eV or more had the right sign. The works were compared with those of 62 pairs, mostly from liquid drops on ceramics or glass and then raised by 28% (the median by which the solid metals' calculated surface energies exceed their liquids' measured surface tensions), and were 0.76 J/m² too high on average, most of all on nitrides, SiC and diamond, and their differences were worse than predicting none (1.04 against 0.54 J/m²). The dipole is unchecked. Where two metals' barriers were calculated to differ by 0.65 eV or more, the measured difference was typically a third of that, so a ranking of metals is the calculation's, and may not hold in real contacts. The 25 electron barriers that were calculated at 0.6 eV or less, with 1.5 eV or more for holes, were 0.5 eV too low on average. About a fifth of the library was added after this comparison: most of its magnets, ordered alloys and semimetals, every crystal of over 24 atoms, and those with Pr, Nd or a noble gas. Eleven electron barriers with those metals, seven of them Cr's, were then 0.77 eV off, or 0.43 without Cr on BN, which was 2.2 eV too low. Three more were stopped unfinished.", "properties": {"electron barrier": {"bar": "missed, with an error in a change of substrate of 0.63 eV, against a bar of 0.40 and 1.31 for predicting no change", "least_change_taken_as_resolved": "0.65 eV"}, "hole barrier": {"bar": "missed, with an error in a change of substrate of 0.80 eV, against a bar of 0.40 and 1.71 for predicting no change", "least_change_taken_as_resolved": "0.8 eV"}}, "failed": {"a barrier's change between two metals on one substrate": "an error of 0.44 eV, against a bar of 0.40 and 0.38 for predicting no change", "work of separation": "an error in a change of 1.04 J/m², against a bar of 0.45 and 0.54 for predicting no change"}}, "known_limit": "Against measurements of liquid metals on crystals with a gap, this method's works of separation did worse than predicting no change. They are those of ideal, clean faces, and can be many times the measured ones, above all on diamond, SiC and nitrides. Our DFT code often warns that a k-mesh, which is shifted off Γ, lacks the crystal's symmetry. For 107 bulk crystals with that warning, the HSE06 gaps were within 0.1 eV of VASP's. Its effect on the slabs is untested.", "warnings": ["Nothing tests how far the two crystals would react in time, or whether this interface could be grown. Other faces, endings or oxygen contents can give very different values."], "caution": "Some of these results are doubtful; see the notes after them.", "substrate": {"formula": "InSb", "space_group": "F-43m", "lattice_lengths_A": [6.528, 6.528, 6.528], "face": "(110)", "cells_in_the_ending": 1, "outer_planes_before_relaxing": "InSb, InSb at 2.3 Å", "on_the_relaxed_bare_face": "each element's outermost atom lies at a depth of 0.0 Å for Sb and 0.8 Å for In", "hse06_gap_eV": 0.09, "r2scan_rvv10_gap_without_spin_orbit_coupling_eV": 0.09, "spin_orbit_coupling_included": true, "bare_ionisation_energy_eV": 4.59, "bare_electron_affinity_eV": 4.5}, "film": {"formula": "TiSi2", "space_group": "Cmcm", "lattice_lengths_A": [3.522, 13.501, 3.563], "face": "(001)", "cells_in_the_ending": 1, "outer_planes_before_relaxing": "TiSi₂, TiSi₂ at 1.8 Å", "on_the_relaxed_bare_face": "each element's outermost atom lies at a depth of 0.0 Å for Si and 0.2 Å for Ti", "note": "The lattice lengths are the unstrained crystal's, and the bare levels the strained film's.", "bare_work_function_eV": 4.53}, "fit": "5 cells of TiSi₂(001) on 4 of InSb(110), with [510] along [1-1-1], in 120.5 Å² and 185 atoms; the film is strained by +4.8% and −3.3% in the plane and −0.8% along its normal", "values": {"electron_barrier_eV": -0.34, "hole_barrier_eV": 0.43, "work_of_separation_J_per_m2": 1.11, "shortest_distance_across_A": 2.57, "interface_dipole_eV": 0.37}, "standard_errors": {"electron_barrier_eV": 0.34, "hole_barrier_eV": 0.34, "interface_dipole_eV": 0.34}, "definitions": {"electron_barrier_eV": "The substrate's conduction edge less the Fermi level.", "hole_barrier_eV": "The Fermi level less the substrate's valence edge.", "work_of_separation_J_per_m2": "The energy to part the interface into two relaxed slabs, with the film still strained.", "shortest_distance_across_A": "The shortest distance between an atom of the substrate and one of the film.", "interface_dipole_eV": "How far joining raises the film's levels against the substrate's, from where a common vacuum level puts them.", "standard_errors": "Rough allowances for tied endings, a field in a slab, charge in r²SCAN's bands or a semimetal's gap on the k-mesh. They aren't statistical, and leave out the method's own error."}, "search": ["the learned potential PET-MAD, with D3's dispersion, relaxed 32 placings, and has a work of separation of 1.35 J/m² for this one", "InSb ends, before relaxing and in one cell of its face, in InSb, InSb at 2.3 Å", "TiSi₂ ends, before relaxing and in one cell of its face, in TiSi₂, TiSi₂ at 1.8 Å"], "other_endings": [], "bonding": "shortest distance across 2.57 Å (Si–Sb, the film's atom first); contacts within 1.17 times their covalent radii and 0.7 Å of both atoms' shortest: Si–Sb 3.3 per nm² at 2.57–2.68 Å, Si–In 8.3 per nm² at 2.71–2.89 Å, Ti–Sb 6.6 per nm² at 2.75–3.22 Å, Ti–In 4.1 per nm² at 2.88–2.99 Å", "structure": {"cell_A": [[9.231, 6.528, 0.0], [-9.231, 6.528, 0.0], [0.0, 0.0, 48.0]], "symbols": "In Sb In Sb In Sb In Sb In Sb In Sb In Sb In Sb In Sb In Sb In Sb In Sb In Sb In Sb In Sb In Sb In Sb In Sb In Sb In Sb In Sb In Sb In Sb In Sb In Sb In Sb In Sb In Sb In Sb In Sb In Sb In Sb In Sb In Sb In Sb In Sb In Sb In Sb In Sb In Sb Ti Si Si Ti Si Si Ti Si Si Ti Si Si Ti Si Si Ti Si Si Ti Si Si Ti Si Si Ti Si Si Ti Si Si Ti Si Si Ti Si Si Ti Si Si Ti Si Si Ti Si Si Ti Si Si Ti Si Si Ti Si Si Ti Si Si Ti Si Si Ti Si Si Ti Si Si Ti Si Si Ti Si Si Ti Si Si Ti Si Si Ti Si Si Ti Si Si Ti Si Si Ti Si Si Ti Si Si Ti Si Si Ti Si Si Ti Si Si Ti Si Si", "substrate_atoms": 80, "positions_from_the_learned_potential_A": [[-2.31, 10.26, 7.93], [4.62, 5.1, 7.11], [-4.61, 6.47, 9.61], [-2.3, 8.11, 9.71], [-2.31, 9.79, 11.98], [4.62, 4.9, 11.98], [-4.62, 6.53, 14.29], [-2.31, 8.16, 14.29], [-2.31, 9.79, 16.6], [4.62, 4.9, 16.6], [-4.62, 6.53, 18.91], [-2.31, 8.16, 18.91], [-2.31, 9.79, 21.21], [4.62, 4.9, 21.21], [-4.62, 6.53, 23.52], [-2.31, 8.16, 23.52], [-2.38, 9.7, 25.82], [4.6, 4.84, 25.77], [-5.33, 5.42, 28.38], [-3.14, 8.06, 28.07], [2.3, 3.73, 7.93], [0.0, 5.1, 7.11], [0.01, 13.0, 9.61], [-6.92, 8.11, 9.71], [2.31, 3.26, 11.98], [0.0, 4.9, 11.98], [0.0, 0.0, 14.29], [2.31, 1.63, 14.29], [2.31, 3.26, 16.6], [0.0, 4.9, 16.6], [0.0, 0.0, 18.91], [-6.92, 8.16, 18.91], [2.31, 3.26, 21.21], [0.0, 4.9, 21.21], [0.0, 0.0, 23.52], [2.31, 1.63, 23.52], [2.21, 3.31, 25.83], [-0.01, 5.07, 25.93], [0.01, 11.72, 28.47], [1.99, 1.73, 28.2], [2.3, 10.26, 7.93], [0.0, 11.63, 7.11], [0.01, 6.47, 9.61], [2.31, 8.11, 9.71], [2.31, 9.79, 11.98], [0.0, 11.42, 11.98], [0.0, 6.53, 14.29], [2.31, 8.16, 14.29], [2.31, 9.79, 16.6], [0.0, 11.42, 16.6], [0.0, 6.53, 18.91], [2.31, 8.16, 18.91], [2.31, 9.79, 21.21], [0.0, 11.42, 21.21], [0.0, 6.53, 23.52], [2.31, 8.16, 23.52], [2.37, 9.7, 25.82], [-0.0, 11.25, 25.77], [0.01, 6.99, 28.07], [3.15, 8.06, 28.06], [-2.31, 3.73, 7.93], [-4.62, 5.1, 7.11], [4.62, 6.47, 9.61], [6.93, 8.11, 9.71], [-2.31, 3.26, 11.98], [-4.62, 4.9, 11.98], [4.62, 6.53, 14.29], [-2.31, 1.63, 14.29], [-2.31, 3.26, 16.6], [-4.62, 4.9, 16.6], [4.62, 6.53, 18.91], [6.92, 8.16, 18.91], [-2.31, 3.26, 21.21], [-4.62, 4.9, 21.21], [4.62, 6.53, 23.52], [-2.31, 1.63, 23.52], [-2.23, 3.31, 25.84], [-4.6, 4.84, 25.77], [5.35, 5.43, 28.37], [-1.97, 1.72, 28.19], [0.01, 1.1, 40.7], [0.01, 9.52, 40.89], [-7.37, 5.67, 40.7], [1.86, 10.2, 39.01], [1.86, 1.57, 38.99], [0.01, 12.17, 39.04], [0.01, 1.06, 37.22], [0.01, 9.72, 37.25], [-7.37, 5.64, 37.24], [1.86, 10.22, 35.5], [1.86, 1.57, 35.5], [0.01, 12.17, 35.5], [0.01, 1.07, 33.75], [0.01, 9.76, 33.78], [-7.37, 5.66, 33.74], [1.85, 10.21, 32.04], [1.88, 1.64, 31.91], [0.01, 12.18, 32.0], [0.01, 1.08, 30.22], [0.01, 9.56, 30.12], [-7.31, 5.64, 30.33], [-5.53, 7.62, 40.7], [3.7, 9.52, 40.89], [-3.68, 5.67, 40.7], [-3.68, 3.67, 39.01], [-3.68, 8.09, 38.99], [-5.52, 5.64, 39.04], [-5.53, 7.59, 37.22], [3.7, 9.72, 37.25], [-3.68, 5.64, 37.24], [-3.68, 3.69, 35.5], [-3.68, 8.1, 35.5], [-5.53, 5.65, 35.5], [-5.52, 7.59, 33.75], [3.69, 9.72, 33.76], [-3.68, 5.64, 33.77], [-3.7, 3.66, 32.05], [-3.63, 8.13, 31.99], [-5.46, 5.65, 32.0], [-5.42, 7.61, 30.28], [3.57, 9.68, 30.11], [-3.49, 5.58, 30.35], [5.55, 7.62, 40.7], [-3.68, 9.52, 40.89], [7.4, 5.67, 40.7], [-1.83, 10.2, 39.01], [-1.83, 1.57, 38.99], [5.55, 5.64, 39.04], [5.55, 7.59, 37.22], [-3.68, 9.72, 37.25], [7.4, 5.64, 37.24], [-1.83, 10.22, 35.5], [-1.83, 1.57, 35.5], [5.55, 5.65, 35.5], [5.54, 7.59, 33.76], [-3.67, 9.72, 33.76], [7.39, 5.66, 33.74], [-1.82, 10.21, 32.04], [-1.86, 1.63, 31.91], [5.48, 5.65, 32.0], [5.45, 7.61, 30.28], [-3.55, 9.69, 30.11], [7.33, 5.64, 30.33], [-1.83, 7.62, 40.7], [-1.83, 3.0, 40.89], [0.02, 5.67, 40.7], [0.01, 3.67, 39.01], [0.01, 8.09, 38.99], [-1.83, 5.64, 39.04], [-1.83, 7.59, 37.22], [-1.83, 3.19, 37.25], [0.01, 5.64, 37.24], [0.01, 3.69, 35.5], [0.01, 8.1, 35.5], [-1.84, 5.65, 35.5], [-1.83, 7.58, 33.79], [-1.84, 3.16, 33.75], [0.01, 5.63, 33.8], [0.01, 3.64, 32.04], [0.01, 8.16, 32.06], [-1.78, 5.64, 32.08], [-1.74, 7.58, 30.39], [-1.91, 3.37, 30.15], [0.02, 5.51, 30.36], [1.86, 7.62, 40.7], [1.86, 3.0, 40.89], [3.71, 5.67, 40.7], [3.71, 3.67, 39.01], [3.71, 8.09, 38.99], [1.86, 5.64, 39.04], [1.86, 7.59, 37.22], [1.86, 3.19, 37.25], [3.71, 5.64, 37.24], [3.7, 3.69, 35.5], [3.7, 8.1, 35.5], [1.86, 5.65, 35.5], [1.86, 7.58, 33.79], [1.86, 3.16, 33.75], [3.7, 5.64, 33.77], [3.73, 3.66, 32.05], [3.66, 8.13, 31.99], [1.81, 5.64, 32.09], [1.77, 7.57, 30.39], [1.93, 3.39, 30.15], [3.52, 5.58, 30.35]], "relaxed_positions_A": [[-2.31, 10.26, 7.93], [4.62, 5.1, 7.11], [-4.61, 6.47, 9.61], [-2.3, 8.11, 9.71], [-2.31, 9.79, 11.98], [4.62, 4.9, 11.98], [-4.62, 6.53, 14.29], [-2.31, 8.16, 14.29], [-2.31, 9.79, 16.6], [4.62, 4.9, 16.6], [-4.62, 6.53, 18.91], [-2.31, 8.16, 18.91], [-2.31, 9.79, 21.21], [4.62, 4.9, 21.21], [-4.62, 6.53, 23.52], [-2.31, 8.16, 23.52], [-2.37, 9.69, 25.84], [4.6, 4.84, 25.76], [-5.39, 5.42, 28.37], [-3.16, 8.04, 28.06], [2.3, 3.73, 7.93], [0.0, 5.1, 7.11], [0.01, 13.0, 9.61], [-6.92, 8.11, 9.71], [2.31, 3.26, 11.98], [0.0, 4.9, 11.98], [0.0, 0.0, 14.29], [2.31, 1.63, 14.29], [2.31, 3.26, 16.6], [0.0, 4.9, 16.6], [0.0, 0.0, 18.91], [-6.92, 8.16, 18.91], [2.31, 3.26, 21.21], [0.0, 4.9, 21.21], [0.0, 0.0, 23.52], [2.31, 1.63, 23.52], [2.22, 3.31, 25.85], [0.0, 5.09, 25.92], [0.01, 11.72, 28.45], [1.96, 1.72, 28.19], [2.3, 10.26, 7.93], [0.0, 11.63, 7.11], [0.01, 6.47, 9.61], [2.31, 8.11, 9.71], [2.31, 9.79, 11.98], [0.0, 11.42, 11.98], [0.0, 6.53, 14.29], [2.31, 8.16, 14.29], [2.31, 9.79, 16.6], [0.0, 11.42, 16.6], [0.0, 6.53, 18.91], [2.31, 8.16, 18.91], [2.31, 9.79, 21.21], [0.0, 11.42, 21.21], [0.0, 6.53, 23.52], [2.31, 8.16, 23.52], [2.37, 9.69, 25.84], [-0.0, 11.25, 25.74], [0.01, 7.02, 28.06], [3.17, 8.04, 28.06], [-2.31, 3.73, 7.93], [-4.62, 5.1, 7.11], [4.62, 6.47, 9.61], [6.93, 8.11, 9.71], [-2.31, 3.26, 11.98], [-4.62, 4.9, 11.98], [4.62, 6.53, 14.29], [-2.31, 1.63, 14.29], [-2.31, 3.26, 16.6], [-4.62, 4.9, 16.6], [4.62, 6.53, 18.91], [6.92, 8.16, 18.91], [-2.31, 3.26, 21.21], [-4.62, 4.9, 21.21], [4.62, 6.53, 23.52], [-2.31, 1.63, 23.52], [-2.22, 3.31, 25.85], [-4.6, 4.84, 25.76], [5.41, 5.43, 28.36], [-1.94, 1.72, 28.19], [0.01, 1.09, 40.76], [0.01, 9.51, 40.94], [-7.37, 5.66, 40.76], [1.86, 10.19, 39.07], [1.86, 1.56, 39.05], [0.01, 12.16, 39.1], [0.01, 1.05, 37.27], [0.01, 9.71, 37.31], [-7.37, 5.63, 37.3], [1.86, 10.21, 35.56], [1.86, 1.56, 35.56], [0.01, 12.16, 35.56], [0.01, 1.07, 33.77], [0.01, 9.73, 33.82], [-7.37, 5.66, 33.78], [1.84, 10.19, 32.06], [1.87, 1.65, 31.92], [0.01, 12.16, 32.01], [0.01, 1.05, 30.24], [0.01, 9.59, 30.16], [-7.33, 5.63, 30.35], [-5.53, 7.61, 40.76], [3.7, 9.51, 40.94], [-3.68, 5.66, 40.76], [-3.68, 3.66, 39.07], [-3.68, 8.08, 39.05], [-5.52, 5.63, 39.1], [-5.53, 7.58, 37.27], [3.7, 9.71, 37.31], [-3.68, 5.63, 37.3], [-3.68, 3.68, 35.56], [-3.68, 8.09, 35.56], [-5.53, 5.64, 35.56], [-5.52, 7.59, 33.76], [3.7, 9.7, 33.79], [-3.69, 5.64, 33.81], [-3.69, 3.66, 32.05], [-3.64, 8.13, 31.99], [-5.47, 5.63, 31.99], [-5.43, 7.58, 30.28], [3.59, 9.69, 30.13], [-3.51, 5.59, 30.34], [5.55, 7.61, 40.76], [-3.68, 9.51, 40.94], [7.4, 5.66, 40.76], [-1.83, 10.19, 39.07], [-1.83, 1.56, 39.05], [5.55, 5.63, 39.1], [5.55, 7.58, 37.27], [-3.68, 9.71, 37.31], [7.4, 5.63, 37.3], [-1.83, 10.21, 35.56], [-1.83, 1.56, 35.56], [5.55, 5.64, 35.56], [5.54, 7.59, 33.76], [-3.67, 9.7, 33.79], [7.39, 5.66, 33.78], [-1.82, 10.19, 32.06], [-1.85, 1.65, 31.92], [5.49, 5.63, 31.99], [5.46, 7.58, 30.28], [-3.57, 9.69, 30.13], [7.36, 5.63, 30.35], [-1.83, 7.61, 40.76], [-1.83, 2.99, 40.94], [0.02, 5.66, 40.76], [0.01, 3.66, 39.07], [0.01, 8.08, 39.05], [-1.83, 5.63, 39.1], [-1.83, 7.58, 37.27], [-1.83, 3.18, 37.31], [0.01, 5.63, 37.3], [0.01, 3.68, 35.56], [0.01, 8.09, 35.56], [-1.84, 5.64, 35.56], [-1.83, 7.59, 33.8], [-1.84, 3.15, 33.78], [0.01, 5.64, 33.83], [0.01, 3.64, 32.04], [0.01, 8.15, 32.06], [-1.8, 5.62, 32.09], [-1.75, 7.56, 30.38], [-1.89, 3.37, 30.16], [0.01, 5.52, 30.37], [1.86, 7.61, 40.76], [1.86, 2.99, 40.94], [3.71, 5.66, 40.76], [3.71, 3.66, 39.07], [3.71, 8.08, 39.05], [1.86, 5.63, 39.1], [1.86, 7.58, 37.27], [1.86, 3.18, 37.31], [3.71, 5.63, 37.3], [3.7, 3.68, 35.56], [3.7, 8.09, 35.56], [1.86, 5.64, 35.56], [1.86, 7.59, 33.8], [1.87, 3.15, 33.78], [3.71, 5.64, 33.81], [3.71, 3.66, 32.05], [3.66, 8.13, 31.99], [1.82, 5.62, 32.09], [1.77, 7.56, 30.38], [1.91, 3.37, 30.16], [3.54, 5.59, 30.34]], "largest_force_eV_per_A": 0.009}, "notes_on_the_results": {"warnings": ["r²SCAN inverts InSb's bands, at least with spin–orbit coupling, so its shifts are those of its p and s levels at Γ, which were told apart once beforehand. Its edges are less sure for that.", "The Fermi level has reached r²SCAN's own conduction band, whose carriers hold it back, so the barriers are less sure. The edges are read just behind the relaxed atoms.", "A negative barrier's size isn't reliable, since the edges were corrected after the charge had settled, and the k-mesh misses the band's extremum. It means that there is little or no barrier, and that the other is about the gap.", "The joined cell has rearranged, moving an atom of In in InSb by 1.4 Å, and another search could end elsewhere."]}, "run_times": ["structure search with the learned potential PET-MAD and D3 (185 atoms): 268 s on 16 vCPUs (AMD EPYC).", "r²SCAN+rVV10 potentials and edges of a bulk crystal in our DFT code (2 atoms): 5 s on 16 vCPUs (AMD EPYC).", "HSE06 band edges of a bulk crystal in our DFT code (2 atoms): 6 s on 16 vCPUs (AMD EPYC).", "r²SCAN+rVV10 relaxation of a slab in our DFT code, 3 runs (80 to 185 atoms): 140 to 537 s each on 16 vCPUs (AMD EPYC, Intel Xeon).", "r²SCAN+rVV10 single point of a slab in our DFT code (185 atoms): 286 s on 60 vCPUs (AMD EPYC).", "r²SCAN+rVV10 single point of a slab in our DFT code, 2 runs (80 to 105 atoms): 201 to 211 s each on 16 vCPUs (Intel Xeon)."]}